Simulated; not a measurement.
{"material": "Pna2₁ MgGeN₂(010) on Fd-3m MgAl₂O₄(111)", "family": "junctions of semiconductors and insulators", "design": {"substrate": "MgAl2O4", "film": "MgGeN2", "fit": 1}, "method": "One abrupt interface between two stoichiometric slabs in vacuum, at 0 K, with the film strained to the substrate. Indices are on the axes of each space group's standard setting. Each crystal was relaxed beforehand in r²SCAN+rVV10 in VASP. The learned potential PET-MAD ranked its faces and endings, and with D3 chose the arrangement, and but for magnetic metals and some other magnets set the film's thinning and inner displacements and each slab's far face, which DFT holds as they are. r²SCAN+rVV10 in our DFT code (PAW, 480 eV, dipole correction) relaxed up to 6 Å on each side of the interface, and the same atoms of each slab alone, for up to three pairs of endings. The values are those of the pair with the highest work of separation less the cost of its two cuts, which is the potential's less what the bare slabs gain in DFT. Band edges are those of the unstrained bulk crystals in HSE06, plus any spin–orbit shift from r²SCAN in VASP, lined up by the atoms' potentials in each slab's middle, and followed to the interface along any field there.", "check_against_measurements": {"summary": "The valence offsets were compared with published measurements on 103 pairs, whatever face was measured, and the conduction offsets on 40, many of them derived from measured gaps. They were 0.91 and 0.93 eV off (root mean square). Half of the valence offsets were within 0.38 eV, but 19 missed by over 1 eV, and the worst by 3.9 eV. Sorted afterwards, those with a face that is said to be made neutral by a partly filled plane, or with a warning of a field, did no better than predicting no change, and those with a gap of over 6 eV were about 1.2 eV off. The work and the dipole are unchecked. About a fifth of the library was added after this comparison: most of its magnets, ordered alloys and semimetals, every crystal of over 24 atoms, and those with Pr, Nd or a noble gas.", "properties": {"valence offset": {"bar": "missed, with a mean error in a change of 0.92 eV, against a bar of 0.35 and 1.76 for predicting no change", "least_change_taken_as_resolved": "0.95 eV"}, "conduction offset": {"bar": "missed, with a mean error in a change of 0.70 eV, against a bar of 0.35 and 1.42 for predicting no change", "least_change_taken_as_resolved": "0.95 eV"}}}, "known_limit": "Our DFT code often warns that a k-mesh, which is shifted off Γ, lacks the crystal's symmetry. For 107 bulk crystals with that warning, the HSE06 gaps were within 0.1 eV of VASP's. Its effect on the slabs is untested.", "warnings": ["Nothing tests how far the two crystals would react in time, or whether this interface could be grown. Other faces, endings or oxygen contents can give very different values."], "caution": "Some of these results are doubtful; see the notes after them.", "substrate": {"formula": "MgAl2O4", "space_group": "Fd-3m", "lattice_lengths_A": [8.062, 8.062, 8.062], "face": "(111)", "cells_in_the_ending": 2, "outer_planes_before_relaxing": "Al, Mg₂ at 0.6 Å, O₈ at 1.3 Å, Al₆ at 2.3 Å", "on_the_relaxed_bare_face": "each element's outermost atom lies at a depth of 0.0 Å for Al, 0.3 Å for Mg and 0.6 Å for O", "hse06_gap_eV": 7.27, "r2scan_rvv10_gap_without_spin_orbit_coupling_eV": 6.22, "spin_orbit_coupling_included": false, "bare_ionisation_energy_eV": 5.28, "bare_electron_affinity_eV": -1.99}, "film": {"formula": "MgGeN2", "space_group": "Pna2_1", "lattice_lengths_A": [5.491, 6.593, 5.162], "face": "(010)", "cells_in_the_ending": 1, "outer_planes_before_relaxing": "MgGeN₂, MgGeN₂ at 1.8 Å", "on_the_relaxed_bare_face": "each element's outermost atom lies at a depth of 0.0 Å for N, 0.1 Å for Mg and 0.4 Å for Ge", "note": "The lattice lengths are the unstrained crystal's, and the bare levels the strained film's.", "hse06_gap_eV": 4.17, "r2scan_rvv10_gap_without_spin_orbit_coupling_eV": 3.33, "spin_orbit_coupling_included": true, "bare_ionisation_energy_eV": 6.5, "bare_electron_affinity_eV": 2.33}, "fit": "2 cells of MgGeN₂(010) on 2 of MgAl₂O₄(111), with [100] along [1-10], in 56.3 Å² and 208 atoms; the film is strained by +3.8% and −4.4% in the plane and +0.2% along its normal", "values": {"valence_offset_eV": 1.44, "conduction_offset_eV": -1.66, "work_of_separation_J_per_m2": 2.31, "shortest_distance_across_A": 1.83, "interface_dipole_eV": 2.67, "alignment": "straddling (type I), with the lower conduction edge in MgGeN₂ and the higher valence edge in MgGeN₂"}, "standard_errors": {"work_of_separation_J_per_m2": 0.06, "valence_offset_eV": 0.21, "conduction_offset_eV": 0.21, "interface_dipole_eV": 0.21}, "definitions": {"valence_offset_eV": "The film's valence edge less the substrate's.", "conduction_offset_eV": "The film's conduction edge less the substrate's.", "work_of_separation_J_per_m2": "The energy to part the interface into two relaxed slabs, with the film still strained.", "shortest_distance_across_A": "The shortest distance between an atom of the substrate and one of the film.", "interface_dipole_eV": "How far joining raises the film's levels against the substrate's, from where a common vacuum level puts them.", "standard_errors": "Rough allowances for tied endings, a field in a slab, charge in r²SCAN's bands or a semimetal's gap on the k-mesh. They aren't statistical, and leave out the method's own error."}, "search": ["the learned potential PET-MAD, with D3's dispersion, relaxed 32 placings of 2 pairs of endings, and has a work of separation of 2.31 J/m² for this one", "MgAl₂O₄(111) is made neutral by a partly filled outer plane, and ends, before relaxing and in 2 cells of its face, in Al, Mg₂ at 0.6 Å, O₈ at 1.3 Å, Al₆ at 2.3 Å", "MgGeN₂ ends, before relaxing and in one cell of its face, in MgGeN₂, MgGeN₂ at 1.8 Å"], "other_endings": ["in the same DFT with MgGeN₂ ending in another arrangement of the same planes, which ranks 0.08 J/m² behind: valence offset +1.08 eV, conduction offset −2.03 eV, dipole +2.29 eV and work of separation 2.43 J/m², with a bare ionisation energy of 6.49 eV for MgGeN₂ and N–Al nearest across (its joined cell's furthest atom, of Mg, moved 1.46 Å; less sure, for a field in a slab, states deep in a bare slab's gap, a rearranged joined cell and the start of a reaction or of mixing)", "another pair of endings ties with the first, in this ranking or in the potential's alone, so its values could have come first"], "bonding": "shortest distance across 1.83 Å (N–Al, the film's atom first); contacts within 1.17 times their covalent radii and 0.7 Å of both atoms' shortest: N–Al 1.8 per nm² at 1.83 Å, N–Mg 3.6 per nm² at 2.02–2.26 Å, Mg–O 8.9 per nm² at 2.05–2.18 Å, Ge–Mg 1.8 per nm² at 2.87 Å", "structure": {"cell_A": [[-2.85, 4.937, 0.0], [-8.551, -4.937, 0.0], [0.0, 0.0, 51.2]], "symbols": "Al Mg Mg O O O O O O O O Al Al Al Al Al Al O O O O O O O O Mg Mg Al Al Mg Mg O O O O O O O O Al Al Al Al Al Al O O O O O O O O Mg Mg Al Al Mg Mg O O O O O O O O Al Al Al Al Al Al O O O O O O O O Mg Mg Al Al Mg Mg O O O O O O O O Al Al Al Al Al Al O O O O O O O O Mg Mg Al N Ge Mg N N Mg Ge N N Ge Mg N N Mg Ge N N Ge Mg N N Mg Ge N N Ge Mg N N Mg Ge N N Ge Mg N N Mg Ge N N Ge Mg N N Mg Ge N N Ge Mg N N Mg Ge N N Ge Mg N N Mg Ge N N Ge Mg N N Mg Ge N N Ge Mg N N Mg Ge N N Ge Mg N N Mg Ge N N Ge Mg N N Mg Ge N", "substrate_atoms": 112, "positions_from_the_learned_potential_A": [[-5.71, 3.28, 6.6], [-8.65, 1.59, 6.98], [-2.75, 1.71, 7.05], [-7.18, -2.41, 7.68], [-4.18, -2.41, 7.4], [-8.53, -0.07, 7.68], [-4.41, 2.51, 7.39], [-9.87, -2.41, 7.72], [-2.88, -0.14, 7.38], [-2.87, 4.93, 7.71], [-5.69, 0.01, 7.71], [-4.37, -0.79, 8.68], [-4.16, 4.18, 8.71], [-5.72, 1.55, 8.69], [-9.93, -0.8, 8.58], [-7.17, -0.85, 8.55], [-8.51, -3.26, 8.58], [-2.85, -1.64, 9.47], [-8.52, -1.63, 9.66], [-6.94, 0.78, 9.82], [-7.32, -4.22, 9.8], [-5.65, -1.46, 9.82], [-1.31, 0.7, 9.81], [-4.38, 0.76, 9.76], [-2.9, 3.45, 9.81], [-8.59, 1.62, 10.39], [-2.81, 1.67, 10.43], [-8.54, -4.93, 10.99], [-5.72, -0.01, 11.01], [-5.7, 3.29, 11.5], [-8.55, -1.65, 11.55], [-4.43, -0.73, 12.23], [-1.27, -0.73, 12.23], [-5.7, 1.47, 12.23], [-10.13, -0.73, 12.23], [-6.97, -0.73, 12.23], [-8.55, -3.47, 12.23], [-5.7, -3.29, 12.35], [-2.85, 1.65, 12.35], [-1.43, 0.82, 13.33], [-7.13, -4.11, 13.33], [-2.85, 3.29, 13.33], [-7.13, 0.82, 13.33], [-4.28, 0.82, 13.33], [-5.7, -1.65, 13.33], [-0.0, -0.0, 14.31], [-5.7, -0.0, 14.31], [-4.12, 2.38, 14.43], [-4.43, -2.56, 14.43], [-2.85, 0.18, 14.43], [-6.97, -2.56, 14.43], [-1.58, 2.38, 14.43], [-8.55, 0.18, 14.43], [-2.85, -1.65, 15.08], [-8.55, -1.65, 15.08], [-5.7, -3.29, 15.66], [-2.85, 1.65, 15.66], [-0.0, -0.0, 16.24], [-5.7, -0.0, 16.24], [-1.58, 0.91, 16.88], [-6.97, -4.03, 16.88], [-2.85, 3.11, 16.88], [-7.28, 0.91, 16.88], [-4.12, 0.91, 16.88], [-5.7, -1.82, 16.88], [-2.85, -1.65, 17.01], [-8.55, -1.65, 17.01], [-7.13, -2.47, 17.98], [-4.28, -2.47, 17.98], [-8.55, 0.0, 17.98], [-4.28, 2.47, 17.98], [-1.43, 2.47, 17.98], [-2.85, -0.0, 17.98], [-5.7, -3.29, 18.96], [-2.85, 1.65, 18.96], [-9.82, -0.91, 19.09], [-1.58, -0.91, 19.09], [-8.55, -3.11, 19.09], [-4.12, -0.91, 19.09], [-7.28, -0.91, 19.09], [-5.7, 1.82, 19.09], [-11.4, -0.0, 19.72], [-5.7, -0.01, 19.78], [-2.84, -1.63, 20.32], [-8.56, -1.65, 20.27], [-5.72, -3.24, 20.87], [-2.82, 1.66, 20.91], [-7.25, -2.29, 21.51], [-4.14, -2.38, 21.59], [-8.58, -0.13, 21.41], [-4.45, 2.53, 21.52], [-9.79, -2.37, 21.5], [-2.85, -0.17, 21.58], [-0.05, -0.01, 21.62], [-5.67, -0.07, 21.83], [-4.16, -0.81, 22.72], [-4.21, 4.14, 22.73], [-5.65, 1.71, 22.63], [-10.01, -0.84, 22.6], [-7.31, -0.73, 22.52], [-8.55, -3.28, 22.66], [-5.68, 3.26, 23.66], [-8.49, -1.6, 23.56], [-7.02, 0.75, 23.72], [-10.07, 0.74, 23.5], [-5.3, -1.46, 24.38], [-1.21, 0.74, 23.76], [-4.37, 0.84, 23.9], [-2.81, 3.4, 23.63], [-5.89, -3.28, 24.36], [-2.57, 1.76, 24.55], [-5.75, 0.17, 24.81], [-3.67, 1.31, 44.6], [-2.41, 0.2, 44.16], [-5.44, 0.33, 44.47], [-0.73, 0.78, 44.34], [-2.49, -1.1, 42.92], [-3.87, 2.44, 42.89], [-4.06, -2.07, 42.82], [-2.1, 3.54, 42.72], [-0.68, 1.06, 41.29], [-5.47, 0.42, 41.2], [-2.44, -0.06, 41.11], [-3.91, 1.4, 41.07], [-2.13, 3.22, 39.65], [-4.06, -2.17, 39.55], [-3.75, 2.37, 39.51], [-2.2, -1.21, 39.41], [-3.63, 1.26, 37.99], [-2.32, -0.1, 37.89], [-5.48, 0.3, 37.86], [-0.7, 0.76, 37.76], [-2.49, -1.08, 36.34], [-3.86, 2.41, 36.25], [-4.04, -2.06, 36.21], [-2.09, 3.52, 36.11], [-0.67, 1.05, 34.69], [-5.47, 0.4, 34.59], [-2.43, -0.06, 34.55], [-3.92, 1.39, 34.46], [-2.13, 3.22, 33.04], [-4.06, -2.17, 32.94], [-3.75, 2.37, 32.91], [-2.2, -1.21, 32.8], [-3.63, 1.26, 31.39], [-2.32, -0.1, 31.28], [-5.48, 0.3, 31.25], [-0.69, 0.75, 31.17], [-2.51, -1.07, 29.73], [-3.85, 2.47, 29.76], [-4.07, -2.03, 29.54], [-2.1, 3.57, 29.46], [-0.67, 1.13, 28.17], [-5.45, 0.39, 28.05], [-2.4, 0.09, 28.0], [-3.94, 1.42, 27.97], [-2.11, 3.01, 26.35], [-3.64, -1.89, 25.59], [-3.81, 2.84, 26.88], [-2.08, -0.93, 26.31], [-7.95, -1.15, 44.6], [-6.68, -2.26, 44.16], [-9.71, -2.14, 44.47], [-5.0, -1.69, 44.34], [-6.77, -3.57, 42.92], [-8.14, -0.03, 42.89], [-8.33, -4.54, 42.82], [-6.37, 1.07, 42.72], [-4.96, -1.4, 41.29], [-9.74, -2.05, 41.2], [-6.72, -2.53, 41.11], [-8.19, -1.07, 41.07], [-6.4, 0.76, 39.65], [-8.33, -4.64, 39.55], [-8.02, -0.1, 39.51], [-6.48, -3.68, 39.41], [-7.91, -1.21, 37.99], [-6.6, -2.57, 37.89], [-9.76, -2.17, 37.86], [-4.98, -1.71, 37.76], [-6.77, -3.55, 36.34], [-8.13, -0.06, 36.25], [-8.32, -4.53, 36.21], [-6.37, 1.05, 36.11], [-4.94, -1.41, 34.69], [-9.74, -2.06, 34.59], [-6.71, -2.53, 34.55], [-8.19, -1.08, 34.46], [-6.4, 0.76, 33.04], [-8.33, -4.64, 32.94], [-8.02, -0.1, 32.91], [-6.48, -3.68, 32.8], [-7.91, -1.21, 31.39], [-6.6, -2.57, 31.28], [-9.76, -2.17, 31.25], [-4.97, -1.7, 31.13], [-6.74, -3.54, 29.73], [-8.16, -0.08, 29.7], [-8.32, -4.48, 29.6], [-6.44, 1.06, 29.47], [-4.98, -1.39, 28.02], [-9.73, -2.09, 27.96], [-6.74, -2.58, 27.86], [-8.15, -1.11, 27.88], [-6.37, 0.78, 26.41], [-11.12, -0.06, 25.13], [-8.11, 0.19, 26.7], [-6.59, -3.79, 26.17]], "relaxed_positions_A": [[-5.71, 3.28, 6.6], [-8.65, 1.59, 6.98], [-2.75, 1.71, 7.05], [-7.18, -2.41, 7.68], [-4.18, -2.41, 7.4], [-8.53, -0.07, 7.68], [-4.41, 2.51, 7.39], [-9.87, -2.41, 7.72], [-2.88, -0.14, 7.38], [-2.87, 4.93, 7.71], [-5.69, 0.01, 7.71], [-4.37, -0.79, 8.68], [-4.16, 4.18, 8.71], [-5.72, 1.55, 8.69], [-9.93, -0.8, 8.58], [-7.17, -0.85, 8.55], [-8.51, -3.26, 8.58], [-2.85, -1.64, 9.47], [-8.52, -1.63, 9.66], [-6.94, 0.78, 9.82], [-7.32, -4.22, 9.8], [-5.65, -1.46, 9.82], [-1.31, 0.7, 9.81], [-4.38, 0.76, 9.76], [-2.9, 3.45, 9.81], [-8.59, 1.62, 10.39], [-2.81, 1.67, 10.43], [-8.54, -4.93, 10.99], [-5.72, -0.01, 11.01], [-5.7, 3.29, 11.5], [-8.55, -1.65, 11.55], [-4.43, -0.73, 12.23], [-1.27, -0.73, 12.23], [-5.7, 1.47, 12.23], [-10.13, -0.73, 12.23], [-6.97, -0.73, 12.23], [-8.55, -3.47, 12.23], [-5.7, -3.29, 12.35], [-2.85, 1.65, 12.35], [-1.43, 0.82, 13.33], [-7.13, -4.11, 13.33], [-2.85, 3.29, 13.33], [-7.13, 0.82, 13.33], [-4.28, 0.82, 13.33], [-5.7, -1.65, 13.33], [0.0, 0.0, 14.31], [-5.7, 0.0, 14.31], [-4.12, 2.38, 14.43], [-4.43, -2.56, 14.43], [-2.85, 0.18, 14.43], [-6.97, -2.56, 14.43], [-1.58, 2.38, 14.43], [-8.55, 0.18, 14.43], [-2.85, -1.65, 15.08], [-8.55, -1.65, 15.08], [-5.7, -3.29, 15.66], [-2.85, 1.65, 15.66], [0.0, 0.0, 16.24], [-5.7, 0.0, 16.24], [-1.58, 0.91, 16.88], [-6.97, -4.03, 16.88], [-2.85, 3.11, 16.88], [-7.28, 0.91, 16.88], [-4.12, 0.91, 16.88], [-5.7, -1.82, 16.88], [-2.85, -1.65, 17.01], [-8.55, -1.65, 17.01], [-7.13, -2.47, 17.98], [-4.28, -2.47, 17.98], [-8.55, 0.0, 17.98], [-4.28, 2.47, 17.98], [-1.43, 2.47, 17.98], [-2.85, 0.0, 17.98], [-5.7, -3.29, 18.96], [-2.85, 1.65, 18.96], [-9.82, -0.91, 19.09], [-1.58, -0.91, 19.09], [-8.55, -3.11, 19.09], [-4.12, -0.91, 19.09], [-7.28, -0.91, 19.09], [-5.7, 1.82, 19.09], [-11.4, 0.0, 19.71], [-5.7, -0.0, 19.78], [-2.83, -1.63, 20.31], [-8.56, -1.65, 20.28], [-5.72, -3.24, 20.87], [-2.82, 1.66, 20.91], [-7.25, -2.3, 21.52], [-4.14, -2.38, 21.6], [-8.58, -0.13, 21.43], [-4.44, 2.53, 21.52], [-9.79, -2.37, 21.51], [-2.85, -0.17, 21.58], [-0.04, -0.0, 21.62], [-5.67, -0.06, 21.84], [-4.16, -0.81, 22.72], [-4.21, 4.14, 22.72], [-5.65, 1.7, 22.64], [-10.0, -0.84, 22.61], [-7.3, -0.73, 22.53], [-8.55, -3.28, 22.66], [-5.67, 3.26, 23.66], [-8.49, -1.6, 23.59], [-7.01, 0.76, 23.74], [-10.07, 0.74, 23.53], [-5.29, -1.47, 24.36], [-1.22, 0.75, 23.76], [-4.36, 0.84, 23.92], [-2.81, 3.4, 23.65], [-5.9, -3.28, 24.37], [-2.57, 1.76, 24.55], [-5.74, 0.16, 24.83], [-3.69, 1.31, 44.65], [-2.42, 0.2, 44.21], [-5.45, 0.32, 44.52], [-0.74, 0.77, 44.39], [-2.5, -1.11, 42.97], [-3.88, 2.44, 42.93], [-4.07, -2.07, 42.86], [-2.11, 3.54, 42.77], [-0.69, 1.06, 41.34], [-5.48, 0.42, 41.25], [-2.45, -0.06, 41.16], [-3.92, 1.39, 41.11], [-2.14, 3.22, 39.7], [-4.07, -2.17, 39.59], [-3.76, 2.36, 39.56], [-2.22, -1.21, 39.46], [-3.64, 1.26, 38.04], [-2.33, -0.11, 37.94], [-5.49, 0.29, 37.91], [-0.71, 0.76, 37.8], [-2.5, -1.08, 36.39], [-3.87, 2.4, 36.29], [-4.05, -2.07, 36.26], [-2.1, 3.52, 36.16], [-0.68, 1.05, 34.73], [-5.48, 0.4, 34.64], [-2.44, -0.06, 34.6], [-3.93, 1.39, 34.5], [-2.14, 3.22, 33.09], [-4.07, -2.17, 32.98], [-3.76, 2.36, 32.95], [-2.22, -1.21, 32.85], [-3.64, 1.26, 31.43], [-2.33, -0.11, 31.33], [-5.49, 0.29, 31.3], [-0.7, 0.75, 31.22], [-2.51, -1.07, 29.78], [-3.86, 2.46, 29.79], [-4.08, -2.04, 29.6], [-2.11, 3.56, 29.5], [-0.7, 1.11, 28.23], [-5.47, 0.39, 28.09], [-2.43, 0.07, 28.02], [-3.96, 1.42, 28.0], [-2.11, 3.01, 26.38], [-3.6, -1.9, 25.54], [-3.81, 2.83, 26.9], [-2.07, -0.93, 26.32], [-7.96, -1.16, 44.65], [-6.69, -2.27, 44.21], [-9.73, -2.14, 44.52], [-5.01, -1.69, 44.39], [-6.78, -3.57, 42.97], [-8.15, -0.03, 42.93], [-8.34, -4.54, 42.86], [-6.38, 1.07, 42.77], [-4.97, -1.41, 41.34], [-9.75, -2.05, 41.25], [-6.73, -2.53, 41.16], [-8.2, -1.07, 41.11], [-6.41, 0.75, 39.7], [-8.34, -4.64, 39.59], [-8.03, -0.11, 39.56], [-6.49, -3.68, 39.46], [-7.92, -1.21, 38.04], [-6.61, -2.57, 37.94], [-9.77, -2.17, 37.91], [-4.99, -1.71, 37.8], [-6.78, -3.55, 36.39], [-8.14, -0.06, 36.29], [-8.33, -4.54, 36.26], [-6.38, 1.05, 36.16], [-4.95, -1.42, 34.73], [-9.75, -2.07, 34.64], [-6.72, -2.53, 34.6], [-8.2, -1.08, 34.5], [-6.41, 0.75, 33.09], [-8.34, -4.64, 32.98], [-8.03, -0.11, 32.95], [-6.49, -3.68, 32.85], [-7.92, -1.21, 31.43], [-6.61, -2.57, 31.33], [-9.77, -2.17, 31.3], [-4.98, -1.7, 31.19], [-6.75, -3.54, 29.77], [-8.17, -0.08, 29.73], [-8.32, -4.49, 29.64], [-6.45, 1.06, 29.52], [-4.98, -1.39, 28.09], [-9.74, -2.1, 27.99], [-6.72, -2.58, 27.9], [-8.15, -1.12, 27.91], [-6.37, 0.76, 26.44], [-11.14, -0.07, 25.14], [-8.12, 0.16, 26.7], [-6.59, -3.79, 26.21]], "largest_force_eV_per_A": 0.016}, "notes_on_the_results": {"warnings": ["The slab of MgAl₂O₄ carries a field, by which its levels are put 0.62 eV lower at the interface than in its middle. The values are less sure for that.", "Alone, the slab of MgAl₂O₄ has states deep in its gap, as a face that isn't fully reconstructed does. Its bare levels, the dipole and the work may therefore be far from a real surface's, and so may the line-up where the crystals hardly bond.", "The joined cell has rearranged, moving an atom of Mg in MgGeN₂ by 1.3 Å, and another search could end elsewhere."]}, "run_times": ["structure search with the learned potential PET-MAD and D3 (208 atoms): 1,007 s on 16 vCPUs (AMD EPYC).", "r²SCAN+rVV10 potentials and edges of a bulk crystal in our DFT code, 2 runs (14 to 16 atoms): 4 to 9 s each on 16 vCPUs (AMD EPYC).", "HSE06 band edges of a bulk crystal in our DFT code, 2 runs (14 to 16 atoms): 11 to 14 s each on 16 vCPUs (AMD EPYC, Intel Xeon).", "r²SCAN+rVV10 relaxation of a slab in our DFT code, 5 runs (96 to 208 atoms): 68 to 569 s each on 16 vCPUs (AMD EPYC, Intel Xeon).", "r²SCAN+rVV10 single point of a slab in our DFT code, 5 runs (96 to 208 atoms): 37 to 168 s each on 16 vCPUs (AMD EPYC, Intel Xeon)."]}